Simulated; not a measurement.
{"material": "P6₃/mmc SrAgP(10-12) on I-42d CdGeAs₂(110)", "family": "junctions of semiconductors and insulators", "design": {"substrate": "CdGeAs2", "film": "SrAgP", "fit": 1}, "method": "One abrupt interface between two stoichiometric slabs in vacuum, at 0 K, with the film strained to the substrate. Indices are on the axes of each space group's standard setting. Each crystal was relaxed beforehand in r²SCAN+rVV10 in VASP. The learned potential PET-MAD ranked its faces and endings, and with D3 chose the arrangement, and but for magnetic metals and some other magnets set the film's thinning and inner displacements and each slab's far face, which DFT holds as they are. r²SCAN+rVV10 in our DFT code (PAW, 480 eV, dipole correction) relaxed up to 6 Å on each side of the interface, and the same atoms of each slab alone, for up to three pairs of endings. The values are those of the pair with the highest work of separation less the cost of its two cuts, which is the potential's less what the bare slabs gain in DFT. Band edges are those of the unstrained bulk crystals in HSE06, plus any spin–orbit shift from r²SCAN in VASP, lined up by the atoms' potentials in each slab's middle, and followed to the interface along any field there.", "check_against_measurements": {"summary": "The valence offsets were compared with published measurements on 103 pairs, whatever face was measured, and the conduction offsets on 40, many of them derived from measured gaps. They were 0.91 and 0.93 eV off (root mean square). Half of the valence offsets were within 0.38 eV, but 19 missed by over 1 eV, and the worst by 3.9 eV. Sorted afterwards, those with a face that is said to be made neutral by a partly filled plane, or with a warning of a field, did no better than predicting no change, and those with a gap of over 6 eV were about 1.2 eV off. The work and the dipole are unchecked. About a fifth of the library was added after this comparison: most of its magnets, ordered alloys and semimetals, every crystal of over 24 atoms, and those with Pr, Nd or a noble gas.", "properties": {"valence offset": {"bar": "missed, with a mean error in a change of 0.92 eV, against a bar of 0.35 and 1.76 for predicting no change", "least_change_taken_as_resolved": "0.95 eV"}, "conduction offset": {"bar": "missed, with a mean error in a change of 0.70 eV, against a bar of 0.35 and 1.42 for predicting no change", "least_change_taken_as_resolved": "0.95 eV"}}}, "known_limit": "Our DFT code often warns that a k-mesh, which is shifted off Γ, lacks the crystal's symmetry. For 107 bulk crystals with that warning, the HSE06 gaps were within 0.1 eV of VASP's. Its effect on the slabs is untested.", "warnings": ["Nothing tests how far the two crystals would react in time, or whether this interface could be grown. Other faces, endings or oxygen contents can give very different values."], "caution": "Some of these results are doubtful; see the notes after them.", "substrate": {"formula": "CdGeAs2", "space_group": "I-42d", "lattice_lengths_A": [5.96, 5.96, 11.266], "face": "(110)", "cells_in_the_ending": 1, "outer_planes_before_relaxing": "CdGeAs₂, CdGeAs₂ at 2.2 Å", "on_the_relaxed_bare_face": "each element's outermost atom lies at a depth of 0.0 Å for As, 0.9 Å for Cd and 1.0 Å for Ge", "hse06_gap_eV": 0.45, "r2scan_rvv10_gap_without_spin_orbit_coupling_eV": 0.15, "spin_orbit_coupling_included": true, "bare_ionisation_energy_eV": 5.09, "bare_electron_affinity_eV": 4.63}, "film": {"formula": "SrAgP", "space_group": "P6_3/mmc", "lattice_lengths_A": [4.394, 4.394, 8.251], "face": "(10-12)", "cells_in_the_ending": 1, "outer_planes_before_relaxing": "AgP, Sr₂ at 0.5 Å, AgP at 0.9 Å, AgP at 2.8 Å", "on_the_relaxed_bare_face": "each element's outermost atom lies at a depth of 0.0 Å for Ag, 0.1 Å for P and 0.2 Å for Sr", "note": "The lattice lengths are the unstrained crystal's, and the bare levels the strained film's.", "hse06_gap_eV": 0.94, "r2scan_rvv10_gap_without_spin_orbit_coupling_eV": 0.6, "spin_orbit_coupling_included": true, "bare_ionisation_energy_eV": 3.22, "bare_electron_affinity_eV": 2.28}, "fit": "2 cells of SrAgP(10-12) on 2 of CdGeAs₂(110), with [1-210] along [1-10], in 95.0 Å² and 184 atoms; the film is strained by +0.4% and −4.1% in the plane and +1.7% along its normal", "values": {"valence_offset_eV": 0.23, "conduction_offset_eV": 0.71, "work_of_separation_J_per_m2": 1.27, "shortest_distance_across_A": 2.38, "interface_dipole_eV": -1.64, "alignment": "staggered (type II), with the lower conduction edge in CdGeAs₂ and the higher valence edge in SrAgP"}, "standard_errors": {"valence_offset_eV": 0.2, "conduction_offset_eV": 0.2, "interface_dipole_eV": 0.2}, "definitions": {"valence_offset_eV": "The film's valence edge less the substrate's.", "conduction_offset_eV": "The film's conduction edge less the substrate's.", "work_of_separation_J_per_m2": "The energy to part the interface into two relaxed slabs, with the film still strained.", "shortest_distance_across_A": "The shortest distance between an atom of the substrate and one of the film.", "interface_dipole_eV": "How far joining raises the film's levels against the substrate's, from where a common vacuum level puts them.", "standard_errors": "Rough allowances for tied endings, a field in a slab, charge in r²SCAN's bands or a semimetal's gap on the k-mesh. They aren't statistical, and leave out the method's own error."}, "search": ["the learned potential PET-MAD, with D3's dispersion, relaxed 32 placings, and has a work of separation of 1.36 J/m² for this one", "CdGeAs₂ ends, before relaxing and in one cell of its face, in CdGeAs₂, CdGeAs₂ at 2.2 Å", "SrAgP ends, before relaxing and in one cell of its face, in AgP, Sr₂ at 0.5 Å, AgP at 0.9 Å, AgP at 2.8 Å"], "other_endings": [], "bonding": "shortest distance across 2.38 Å (P–Ge, the film's atom first); contacts within 1.17 times their covalent radii and 0.7 Å of both atoms' shortest: P–Ge 1.1 per nm² at 2.38 Å, P–Cd 1.1 per nm² at 2.58 Å, Ag–Ge 1.1 per nm² at 2.72 Å, Ag–As 2.1 per nm² at 2.80–2.90 Å, Sr–As 6.3 per nm² at 2.93–3.34 Å, Ag–Cd 2.1 per nm² at 3.01–3.33 Å, Sr–Ge 1.1 per nm² at 3.32 Å, Sr–Cd 1.1 per nm² at 3.37 Å", "structure": {"cell_A": [[5.049, 6.749, 0.0], [-9.02, 6.749, 0.0], [0.0, 0.0, 57.6]], "symbols": "As Cd Ge As As Cd Ge As As Cd Ge As As Cd Ge As As Cd Ge As As Cd Ge As As Cd Ge As As Cd Ge As As Cd Ge As As Cd Ge As As Cd Ge As As Cd Ge As As Cd Ge As As Cd Ge As As Cd Ge As As Cd Ge As As Cd Ge As As Cd Ge As As Cd Ge As As Cd Ge As As Cd Ge As As Cd Ge As Ag P Sr Sr Ag P Ag P Sr Sr Ag P Ag P Sr Sr Ag P Ag P Sr Sr Ag P Ag P Sr Sr Ag P Ag P Sr Sr Ag P Ag P Sr Sr Ag P Ag P Sr Sr Ag P Ag P Sr Sr Ag P Ag P Sr Sr Ag P Ag P Sr Sr Ag P Ag P Sr Sr Ag P Ag P Sr Sr Ag P Ag P Sr Sr Ag P Ag P Sr Sr Ag P Ag P Sr Sr Ag P", "substrate_atoms": 88, "positions_from_the_learned_potential_A": [[2.6, 6.12, 6.64], [2.2, 3.68, 7.52], [-2.47, 6.91, 7.57], [-0.2, 2.53, 7.06], [-0.9, 5.86, 9.07], [-5.42, 6.72, 9.09], [-3.01, 10.17, 9.18], [-5.31, 9.35, 9.36], [0.17, 2.64, 11.19], [-1.98, 6.76, 11.32], [2.5, 3.36, 11.32], [2.59, 5.81, 11.41], [-5.44, 9.18, 13.3], [-2.98, 10.12, 13.42], [-5.5, 6.75, 13.42], [-0.79, 6.0, 13.54], [2.73, 6.0, 15.4], [2.52, 3.37, 15.52], [-1.99, 6.75, 15.52], [0.06, 2.43, 15.64], [-0.93, 5.81, 17.51], [-5.5, 6.75, 17.63], [-2.98, 10.12, 17.63], [-5.3, 9.38, 17.75], [0.21, 2.63, 19.62], [-1.99, 6.75, 19.74], [2.52, 3.37, 19.74], [2.59, 5.81, 19.86], [-5.44, 9.18, 21.72], [-2.98, 10.12, 21.84], [-5.5, 6.75, 21.84], [-0.79, 6.0, 21.97], [2.66, 6.06, 23.9], [2.38, 3.44, 23.85], [-1.91, 6.72, 24.0], [-0.05, 2.48, 24.15], [-0.93, 5.82, 26.09], [-5.38, 6.77, 25.78], [-3.05, 10.13, 25.92], [-5.36, 9.38, 25.98], [0.17, 2.63, 28.22], [-3.96, 13.47, 27.78], [-6.35, 9.85, 28.15], [2.74, 5.63, 28.52], [-4.44, 6.12, 6.64], [-4.83, 3.68, 7.52], [4.57, 6.91, 7.57], [-2.18, 9.28, 7.06], [-2.89, 12.61, 9.07], [1.62, 6.72, 9.09], [-1.03, 3.42, 9.18], [-3.33, 2.6, 9.36], [-1.82, 9.39, 11.19], [0.01, 0.01, 11.32], [0.51, 10.11, 11.32], [-4.45, 5.81, 11.41], [1.59, 9.18, 13.3], [-0.99, 3.37, 13.42], [1.53, 6.75, 13.42], [-7.82, 6.0, 13.54], [-4.3, 6.0, 15.4], [0.54, 10.12, 15.52], [5.05, 6.75, 15.52], [-1.92, 9.18, 15.64], [-2.92, 12.56, 17.51], [1.53, 6.75, 17.63], [-0.99, 3.37, 17.63], [-3.31, 2.63, 17.75], [-1.78, 9.38, 19.62], [5.05, 6.75, 19.74], [0.54, 10.12, 19.74], [-4.45, 5.81, 19.86], [1.59, 9.18, 21.72], [-0.99, 3.37, 21.84], [1.53, 6.75, 21.84], [-7.82, 6.0, 21.97], [-4.19, 5.87, 23.71], [0.61, 10.0, 24.06], [4.98, 6.79, 23.9], [-1.88, 9.16, 24.03], [-2.8, 12.55, 25.71], [1.6, 6.66, 26.31], [-1.11, 3.36, 26.22], [-3.42, 2.58, 26.4], [-2.05, 9.6, 28.04], [-2.23, 6.84, 28.2], [-4.72, 3.68, 28.24], [-4.81, 6.11, 28.15], [-6.66, 5.1, 50.96], [-0.7, 3.28, 50.93], [-0.27, 0.32, 50.79], [-3.33, 5.24, 50.54], [-2.76, 2.19, 50.25], [-3.49, 10.62, 50.21], [-7.44, 8.32, 48.37], [-4.18, 3.24, 48.33], [-0.98, 3.49, 47.84], [-6.78, 5.19, 47.77], [-1.07, 8.81, 47.32], [-0.31, 0.35, 47.29], [-1.72, 1.4, 45.45], [-4.94, 6.45, 45.49], [-4.32, 3.35, 44.98], [-7.56, 8.41, 44.98], [-6.91, 5.29, 44.51], [1.36, 7.0, 44.48], [-2.53, 4.64, 42.61], [-8.28, 6.31, 42.64], [-5.13, 6.59, 42.14], [-1.88, 1.53, 42.14], [3.82, 5.16, 41.67], [-4.5, 3.49, 41.64], [-5.86, 4.51, 39.77], [-0.07, 2.8, 39.8], [-8.47, 6.45, 39.3], [-2.69, 4.76, 39.3], [-2.04, 1.65, 38.82], [-2.79, 10.1, 38.79], [-6.67, 7.74, 36.93], [-3.4, 2.67, 36.96], [-0.26, 2.94, 36.45], [-6.03, 4.63, 36.45], [-0.33, 8.26, 35.98], [-8.65, 6.59, 35.95], [-1.0, 0.86, 34.1], [-4.25, 5.91, 34.21], [-3.6, 2.8, 33.54], [-6.87, 7.91, 33.53], [-6.25, 4.79, 33.18], [2.07, 6.47, 33.12], [-1.77, 4.0, 31.02], [-7.62, 5.91, 31.33], [-1.86, 9.33, 30.98], [-1.1, 0.88, 30.79], [-4.12, 11.19, 29.87], [-3.91, 2.98, 30.38], [-4.14, 8.48, 50.96], [1.82, 6.65, 50.93], [2.25, 3.7, 50.79], [-0.81, 8.61, 50.54], [-0.24, 5.56, 50.25], [-6.01, 7.25, 50.21], [-4.92, 11.69, 48.37], [-1.65, 6.62, 48.33], [1.54, 6.86, 47.84], [-4.26, 8.56, 47.77], [-3.6, 5.44, 47.32], [2.22, 3.72, 47.29], [0.81, 4.78, 45.45], [-2.42, 9.82, 45.49], [-1.79, 6.72, 44.98], [-5.04, 11.78, 44.98], [-4.39, 8.67, 44.51], [-1.17, 3.62, 44.48], [-0.0, 8.02, 42.61], [-5.75, 9.69, 42.64], [-2.6, 9.96, 42.14], [0.64, 4.9, 42.14], [1.3, 1.78, 41.67], [-1.98, 6.86, 41.64], [-3.34, 7.88, 39.77], [2.46, 6.18, 39.8], [-5.94, 9.82, 39.3], [-0.17, 8.14, 39.3], [0.48, 5.02, 38.82], [-5.31, 6.72, 38.79], [-4.15, 11.12, 36.93], [-0.88, 6.04, 36.96], [2.27, 6.31, 36.45], [-3.5, 8.0, 36.45], [-2.85, 4.88, 35.98], [-6.12, 9.96, 35.95], [1.51, 4.24, 34.1], [-1.7, 9.31, 34.2], [-1.06, 6.16, 33.56], [-4.34, 11.29, 33.53], [-3.7, 8.16, 33.28], [-0.48, 3.07, 33.1], [0.8, 7.39, 31.05], [-5.03, 9.21, 31.43], [-4.3, 6.0, 31.03], [1.41, 4.23, 30.87], [-6.53, 7.77, 29.86], [-1.34, 6.35, 30.58]], "relaxed_positions_A": [[2.6, 6.12, 6.64], [2.2, 3.68, 7.52], [-2.47, 6.91, 7.57], [-0.2, 2.53, 7.06], [-0.9, 5.86, 9.07], [-5.42, 6.72, 9.09], [-3.01, 10.17, 9.18], [-5.31, 9.35, 9.36], [0.17, 2.64, 11.19], [-1.98, 6.76, 11.32], [2.5, 3.36, 11.32], [2.59, 5.81, 11.41], [-5.44, 9.18, 13.3], [-2.98, 10.12, 13.42], [-5.5, 6.75, 13.42], [-0.79, 6.0, 13.54], [2.73, 6.0, 15.4], [2.52, 3.37, 15.52], [-1.99, 6.75, 15.52], [0.06, 2.43, 15.64], [-0.93, 5.81, 17.51], [-5.5, 6.75, 17.63], [-2.98, 10.12, 17.63], [-5.3, 9.38, 17.75], [0.21, 2.63, 19.62], [-1.99, 6.75, 19.74], [2.52, 3.37, 19.74], [2.59, 5.81, 19.86], [-5.44, 9.18, 21.72], [-2.98, 10.12, 21.84], [-5.5, 6.75, 21.84], [-0.79, 6.0, 21.97], [2.66, 6.07, 23.9], [2.36, 3.46, 23.83], [-1.91, 6.7, 24.01], [-0.05, 2.46, 24.16], [-0.93, 5.8, 26.12], [-5.38, 6.77, 25.75], [-3.02, 10.12, 25.92], [-5.34, 9.37, 25.96], [0.22, 2.6, 28.27], [-3.91, 13.41, 27.84], [-6.36, 9.89, 28.08], [2.75, 5.6, 28.55], [-4.44, 6.12, 6.64], [-4.83, 3.68, 7.52], [4.57, 6.91, 7.57], [-2.18, 9.28, 7.06], [-2.89, 12.61, 9.07], [1.62, 6.72, 9.09], [-1.03, 3.42, 9.18], [-3.33, 2.6, 9.36], [-1.82, 9.39, 11.19], [0.01, 0.01, 11.32], [0.51, 10.11, 11.32], [-4.45, 5.81, 11.41], [1.59, 9.18, 13.3], [-0.99, 3.37, 13.42], [1.53, 6.75, 13.42], [-7.82, 6.0, 13.54], [-4.3, 6.0, 15.4], [0.54, 10.12, 15.52], [5.05, 6.75, 15.52], [-1.92, 9.18, 15.64], [-2.92, 12.56, 17.51], [1.53, 6.75, 17.63], [-0.99, 3.37, 17.63], [-3.31, 2.63, 17.75], [-1.78, 9.38, 19.62], [5.05, 6.75, 19.74], [0.54, 10.12, 19.74], [-4.45, 5.81, 19.86], [1.59, 9.18, 21.72], [-0.99, 3.37, 21.84], [1.53, 6.75, 21.84], [-7.82, 6.0, 21.97], [-4.18, 5.86, 23.71], [0.62, 9.98, 24.07], [4.98, 6.78, 23.9], [-1.88, 9.13, 24.03], [-2.8, 12.54, 25.71], [1.6, 6.66, 26.33], [-1.09, 3.34, 26.23], [-3.41, 2.59, 26.42], [-2.05, 9.61, 28.04], [-2.23, 6.86, 28.23], [-4.72, 3.68, 28.27], [-4.83, 6.12, 28.15], [-6.73, 5.13, 50.99], [-0.77, 3.31, 50.96], [-0.34, 0.35, 50.82], [-3.39, 5.27, 50.57], [-2.83, 2.22, 50.28], [-3.55, 10.65, 50.24], [-7.5, 8.35, 48.4], [-4.24, 3.28, 48.36], [-1.05, 3.52, 47.87], [-6.85, 5.22, 47.81], [-1.14, 8.85, 47.36], [-0.37, 0.38, 47.32], [-1.78, 1.44, 45.49], [-5.01, 6.48, 45.52], [-4.38, 3.38, 45.02], [-7.63, 8.44, 45.02], [-6.98, 5.33, 44.54], [1.3, 7.03, 44.51], [-2.59, 4.68, 42.64], [-8.34, 6.35, 42.68], [-5.19, 6.62, 42.17], [-1.94, 1.56, 42.17], [3.76, 5.19, 41.7], [-4.57, 3.52, 41.67], [-5.93, 4.54, 39.8], [-0.13, 2.84, 39.83], [-8.53, 6.48, 39.33], [-2.76, 4.8, 39.33], [-2.1, 1.68, 38.86], [-2.85, 10.13, 38.83], [-6.74, 7.78, 36.96], [-3.47, 2.7, 36.99], [-0.32, 2.97, 36.49], [-6.09, 4.66, 36.49], [-0.39, 8.29, 36.01], [-8.71, 6.62, 35.98], [-1.04, 0.88, 34.13], [-4.29, 5.95, 34.21], [-3.64, 2.82, 33.58], [-6.92, 7.93, 33.57], [-6.28, 4.81, 33.17], [2.04, 6.49, 33.13], [-1.79, 4.01, 31.09], [-7.6, 5.95, 31.32], [-1.85, 9.33, 30.98], [-1.11, 0.91, 30.83], [-4.09, 11.23, 29.91], [-3.9, 2.97, 30.38], [-4.2, 8.51, 50.99], [1.76, 6.69, 50.96], [2.19, 3.73, 50.82], [-0.87, 8.65, 50.57], [-0.3, 5.6, 50.28], [-6.08, 7.28, 50.24], [-4.98, 11.72, 48.4], [-1.72, 6.65, 48.36], [1.48, 6.89, 47.87], [-4.32, 8.6, 47.81], [-3.66, 5.47, 47.36], [2.15, 3.76, 47.32], [0.74, 4.81, 45.49], [-2.48, 9.86, 45.52], [-1.86, 6.76, 45.02], [-5.1, 11.82, 45.02], [-4.45, 8.7, 44.54], [-1.23, 3.66, 44.51], [-0.07, 8.05, 42.64], [-5.82, 9.72, 42.68], [-2.67, 9.99, 42.17], [0.58, 4.93, 42.17], [1.23, 1.82, 41.7], [-2.04, 6.89, 41.67], [-3.4, 7.92, 39.8], [2.39, 6.21, 39.83], [-6.0, 9.86, 39.33], [-0.23, 8.17, 39.33], [0.42, 5.05, 38.86], [-5.38, 6.76, 38.83], [-4.21, 11.15, 36.96], [-0.94, 6.07, 36.99], [2.2, 6.35, 36.49], [-3.57, 8.04, 36.49], [-2.91, 4.92, 36.01], [-6.19, 10.0, 35.98], [1.47, 4.26, 34.13], [-1.77, 9.34, 34.2], [-1.1, 6.19, 33.61], [-4.39, 11.32, 33.57], [-3.75, 8.18, 33.24], [-0.51, 3.08, 33.13], [0.79, 7.41, 31.09], [-5.1, 9.26, 31.37], [-4.3, 5.99, 31.03], [1.35, 4.28, 30.91], [-6.52, 7.79, 29.8], [-1.35, 6.36, 30.6]], "largest_force_eV_per_A": 0.015}, "notes_on_the_results": {"warnings": ["Alone, the slab of SrAgP has states deep in its gap, as a face that isn't fully reconstructed does. Its bare levels, the dipole and the work may therefore be far from a real surface's, and so may the line-up where the crystals hardly bond.", "In r²SCAN's narrower gaps the two crystals' bands overlap, so charge that passes between them may make the offsets too small."]}, "run_times": ["structure search with the learned potential PET-MAD and D3 (184 atoms): 395 s on 16 vCPUs (AMD EPYC).", "r²SCAN+rVV10 potentials and edges of a bulk crystal in our DFT code, 2 runs (6 to 8 atoms): 4 to 8 s each on 16 vCPUs (AMD EPYC).", "HSE06 band edges of a bulk crystal in our DFT code, 2 runs (6 to 8 atoms): 20 to 21 s each on 16 vCPUs (AMD EPYC, Intel Xeon).", "r²SCAN+rVV10 relaxation of a slab in our DFT code, 3 runs (88 to 184 atoms): 119 to 1,149 s each on 16 vCPUs (Intel Xeon).", "r²SCAN+rVV10 single point of a slab in our DFT code, 3 runs (88 to 184 atoms): 117 to 692 s each on 16 vCPUs (Intel Xeon)."]}